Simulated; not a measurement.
{"formula": "Cs2Si(OH)6", "space_group": "R-3", "property": "effective masses", "method": {"name": "r²SCAN without spin–orbit coupling or phonons, as the bare bands' conductivity masses, averaged over each edge's carriers at 300 K", "program": "The DFT code and BoltzTraP2 26.3.1", "known_error": "We have no test on bands as narrow as its holes', whose masses depend strongly on the functional, and whose real carriers often hop as small polarons, while in our tests the electrons' masses of 12 semiconductors were 8% off HSE06's."}, "notes": ["A carrier's mass is the harmonic mean over directions.", "The distance to the next band is the least at one k-point, among the states within 0.1 eV of the edge.", "Coordinates of k are in the reciprocal axes of the conventional cell.", "The remaining notes are on the crystal's structure and ground state.", "The gap in r²SCAN is typically 20 to 30% too narrow, by our tests."], "values": {"electron_mass_mₑ": 0.46, "electron_masses_by_direction_mₑ": {"in the ab plane": 0.48, "along c": 0.43}, "electron_density_of_states_mass_mₑ": 0.46, "effective_density_of_conduction_states_at_300_K_per_cm3": 7.8e+18, "conduction_bottom_at": "Γ", "distance_to_the_next_conduction_band_eV": 1.9, "hole_mass_mₑ": 16, "hole_masses_by_direction_mₑ": {"in the ab plane": 15, "along c": 17}, "hole_density_of_states_mass_mₑ": 28, "effective_density_of_valence_states_at_300_K_per_cm3": 3.8e+21, "valence_top_at": "zone-boundary point k = (0.5, 0, 0.5)", "distance_to_the_next_valence_band_eV": 0.0}, "structure": {"cell": {"a": 6.959, "c": 13.458}, "sites": [["Cs", "6c", 0, 0, 0.2944], ["Si", "3a", 0, 0, 0], ["O", "18f", 0.0944, 0.4961, 0.7431], ["H", "18f", 0.066, 0.5937, 0.7833]], "relaxed_in": "r²SCAN", "starting_structure": "a guess, made by putting other elements into a structure that a learned potential had relaxed, and scaling its cell"}, "ground_state": {"method": "r²SCAN", "program": "dft", "energy_above_hull_meV_per_atom": 75, "magnetic_order": "none"}, "run_times": {"this_property": ["r²SCAN single point with band energies, 2 runs (15 atoms, 50 k-points): 5 s (bands at 1 k-point) and 17 s (bands at 60 k-points) on 4 vCPUs (Intel Xeon).", "r²SCAN single point with band energies, 4 runs (15 atoms, 50 k-points): from 6 s (bands at 83 k-points) to 23 s (bands at 320 k-points) on 16 vCPUs (Intel Xeon), summing to 49 s.", "BoltzTraP2, band interpolation and Boltzmann transport (15 atoms, 6 bands, 411 irreducible k-points): 7 s on 4 vCPUs (AMD EPYC).", "Together these used 15 vCPU-minutes."]}}